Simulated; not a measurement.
{"series": "Adsorption of HfCp2Me2 on H-ended (100) faces", "what_changes": "the semiconductor", "about": "These values are gathered from the members' own records, and the series may have further members that aren't given here. A pair of members is compared in the methods that have both. The methods disagree on it if two put it in opposite orders, each by more than any stated margin, and it's otherwise too close to tell if one is within that margin. Signs are counted likewise. A percentage is null where the mean size is within the margin. Agreement between methods doesn't show that they're right.", "quantities": [{"quantity": "adsorption energy, in eV", "methods_and_checks": ["Plane-wave PAW DFT, with one adsorbate in a periodic slab's cell. A learned potential proposed the poses, r²SCAN+rVV10 relaxed the best, and the other functionals took its lowest structure, which they relaxed again on metals and left as it was elsewhere, so another form may be lower in them. Each value is for the lowest structure found in which the adsorbate stays whole, counted from the clean slab and the free adsorbate, and is negative for binding. A member that reacted in every start, or in effect in its lowest structure, is missing. Reactions weren't searched for and no barrier was calculated, so a member with no remark on a lower product may be only metastable too. Members can also differ in their cell, as each one's coverage shows, and unlike surfaces in their slab's thickness and in how fully they're ended."], "members": [{"member": "diamond(100)-(2×1), with one H on each dimer atom", "note": "1.0 per nm²; no bond to the surface; its class is unchecked against measurements", "r²SCAN+rVV10": -0.62, "rev-vdW-DF2": -0.52, "RPBE-D3": -0.59, "HSE06-D3": -0.65, "ωB97M-V": -0.76}, {"member": "Si(100)-(2×1), with one H on each dimer atom", "note": "0.8 per nm²; no bond to the surface; its class is unchecked against measurements", "r²SCAN+rVV10": -0.52, "rev-vdW-DF2": -0.5, "RPBE-D3": -0.5, "HSE06-D3": -0.68, "ωB97M-V": -0.68}, {"member": "Si₀.₅Ge₀.₅(100)-(2×1), with one H on each dimer atom", "note": "0.8 per nm²; no bond to the surface; its class is unchecked against measurements", "r²SCAN+rVV10": -0.56, "rev-vdW-DF2": -0.51, "RPBE-D3": -0.54, "HSE06-D3": -0.73, "ωB97M-V": -0.71}], "agreement": {"margin": 0.05, "all methods": {"on_each_member's_sign": {"agree": 3, "disagree": 0}, "on_each_pair's_order": {"agree": 0, "disagree": 1, "too_close_to_tell": 2}}, "rev-vdW-DF2 against r²SCAN+rVV10": {"on_each_member's_sign": {"agree": 3, "disagree": 0}, "on_each_pair's_order": {"agree": 0, "disagree": 0, "too_close_to_tell": 3}, "mean_difference": 0.0567, "mean_absolute_difference_as_percent_of_the_mean_size": 10.0, "mean_absolute_difference_in_changes_between_members_as_percent_of_their_mean_size": 80.0}, "RPBE-D3 against r²SCAN+rVV10": {"on_each_member's_sign": {"agree": 3, "disagree": 0}, "on_each_pair's_order": {"agree": 1, "disagree": 0, "too_close_to_tell": 2}, "mean_difference": 0.0233, "mean_absolute_difference_as_percent_of_the_mean_size": 4.1, "mean_absolute_difference_in_changes_between_members_as_percent_of_their_mean_size": 10.0}, "HSE06-D3 against r²SCAN+rVV10": {"on_each_member's_sign": {"agree": 3, "disagree": 0}, "on_each_pair's_order": {"agree": 0, "disagree": 1, "too_close_to_tell": 2}, "mean_difference": -0.12, "mean_absolute_difference_as_percent_of_the_mean_size": 21.2, "mean_absolute_difference_in_changes_between_members_as_percent_of_their_mean_size": 140.0}, "ωB97M-V against r²SCAN+rVV10": {"on_each_member's_sign": {"agree": 3, "disagree": 0}, "on_each_pair's_order": {"agree": 1, "disagree": 0, "too_close_to_tell": 2}, "mean_difference": -0.15, "mean_absolute_difference_as_percent_of_the_mean_size": 26.5, "mean_absolute_difference_in_changes_between_members_as_percent_of_their_mean_size": 20.0}}}]}